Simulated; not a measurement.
{"formula": "ReOBr4", "space_group": "I4/m", "property": "plasma frequency and Fermi velocity", "method": {"name": "r²SCAN+rVV10", "program": "The DFT code and BoltzTraP2 26.3.1", "known_error": "In our tests on 28 metals, its plasma frequencies missed the measured ones by 13% in the median and were mostly too high, most of all in the magnets Fe and FeSn, at 1.7 and 2.6 times the measured."}, "notes": ["BoltzTraP2 interpolated the bands from 527 irreducible k-points. The sums over the Fermi surface are at 300 K, without spin–orbit coupling. The plasma frequency is Drude's, unscreened. All electrons are taken to have one mean free path λ, which isn't calculated. Correlations that make electrons heavier are left out.", "These are the figures of the magnetic order that is given, and can change much with that order.", "The remaining notes are on the crystal's structure and ground state.", "Without a U, r²SCAN+rVV10 can turn an insulating oxide or halide with moments into a metal.", "The magnetic orders were compared without spin–orbit coupling, which is strong on Re, and can change which is lowest.", "r²SCAN+rVV10 can give a metal moments that are too large, or that the real one lacks, and can choose the wrong order."], "caution": "The crystal's structure or ground state is in some doubt; see the notes after the results.", "values": {"plasma_frequency_eV": 0.73, "rms_fermi_velocity_1e5_m_per_s": 1.28, "resistivity_times_mean_free_path_1e-16_ohm_m2": 129, "lowest_plasma_frequency_eV": 0.73, "highest_plasma_frequency_eV": 0.74, "resistivity_times_mean_free_path_along_best_axis_1e-16_ohm_m2": 125, "resistivity_times_mean_free_path_along_worst_axis_1e-16_ohm_m2": 135, "spin_polarisation_of_current_percent": 100}, "structure": {"cell": {"a": 9.104, "c": 3.694}, "sites": [["Re", "2a", 0, 0, 0], ["O", "2b", 0, 0, 0.5], ["Br", "8h", 0.0689, 0.2613, 0]], "relaxed_in": "r²SCAN+rVV10", "starting_structure": "a guess, made by putting other elements into another crystal's structure, and relaxing or resizing it with learned potentials"}, "ground_state": {"method": "r²SCAN+rVV10", "program": "dft", "energy_above_hull_meV_per_atom": 0, "magnetic_order": "ferromagnetic", "kind_of_order_is_decided_in_this_method": false}, "notes_on_the_results": {"notes": ["The plasma frequency is 0.73 eV in the ab plane and 0.74 along c, with a root mean square of 0.73.", "The resistivity times λ is 125 × 10⁻¹⁶ Ω m² in the ab plane and 135 along c, with a harmonic mean of 129.", "The mean plasma frequency is 0.73 eV for the majority spin and 0.01 eV for the minority spin, which add in squares. In these sums the two spins have 0.32 and 0.00 states per eV and atom. With one relaxation time, the current's spin polarisation is 100%, in favour of the majority spin.", "The remaining notes are on the crystal's structure and ground state.", "The magnetic order is undecided, since the lowest states are too close to rank with confidence.", "The Re ions lie on a symmetry axis and, by a rough count from the net moment, may have their d level partly filled. Uniform strains that split it led to no clearly lower state, but no run started from a Jahn–Teller distortion that alternates from ion to ion. So r²SCAN+rVV10 could have missed a gap that needs such a distortion, or an order of the orbitals or charges."]}, "run_times": {"this_property": ["r²SCAN+rVV10 single point with band energies, 5 runs (6 atoms, 648 k-points, spin-polarised): from 11 s (bands at 527 k-points) to 22 s (bands at 320 k-points) on 16 vCPUs, summing to 78 s.", "BoltzTraP2, band interpolation and Boltzmann transport, 3 runs (6 atoms, 6 bands): from 4 s (96 irreducible k-points) to 5 s (527 irreducible k-points) on 4 vCPUs (AMD EPYC), summing to 13 s.", "Together these used 22 vCPU-minutes."]}}